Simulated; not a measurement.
{"reaction": "Hf(CH3O)4 + HI → Hf(CH3O)3I + CH3OH", "what": "Protolysis in the gas: the I of HI takes the place of CH3O on Hf, and that leaves with its H.", "about": "One reaction of two uncharged molecules in the gas. The first is a precursor for atomic layer or chemical vapour deposition, a fragment of one or the product of its earlier exchanges, and the other a co-reactant, etchant, by-product or radical that it may meet. Such reactions run where doses overlap, and are only analogues of those on a surface. The reaction was listed by rule, so the same pair may react faster in another way, and its molecules may never have been made. Each is taken as a monomer, though some, such as BH3 and many of Al's, dimerise. Formulas show which atoms are joined, and no multiple bonds.", "method": {"program": "PySCF 2.15.1, in Gaussian basis sets with density fitting. Elements beyond Kr have scalar-relativistic core potentials, and lighter ones no relativity.", "search": "The learned potential OrbMol-v2 searched each molecule's shapes, conformers and spins. It sought the path from random guesses with the bonds half made, and by drawing the free molecules together, and followed each saddle down on both sides. Isomers of one complex are taken to interconvert freely.", "structures": "The lowest few forms of each molecule and the lowest path's saddles were relaxed in ωB97X-D3(BJ), in def2-TZVP with def2-SVP on C and H. So were that path's intermediates, and the reactants' complex and the deepest one where the potential binds them by over 34 kJ/mol, in one whole spin. That functional also gave the harmonic vibrations (by finite differences), the dipoles, the Mayer bond orders and the Hirshfeld charges, whose free atoms are spherical, spin-restricted Hartree–Fock ones.", "energies": "Single points on those structures in def2-TZVPD, with no counterpoise correction. ωB97M-V is the main method, and each molecule has the spin that is lowest in it. Open shells are unrestricted, and so is a singlet saddle, pair's complex or molecule with a partly filled d shell, where ωB97X-D3(BJ) finds that lower. Those states were tested for stability only in that functional, from which the others start. The d⁰ molecules of Cr, Ru and Os were tested too, unless a doubt says otherwise, but are taken as open shells only where all four functionals prefer that by 8 kJ/mol or more, since exact exchange favours it. Other singlet molecules are restricted and untested. r²SCAN has no exact exchange, and usually puts barriers too low. Spin–orbit coupling is left out, but for the levels of free O, OH and halogen atoms, which are from separate first-order PBE0 runs in our DFT code.", "CCSD(T)": "On restricted Hartree–Fock orbitals with a frozen core, in def2-TZVPP, plus MP2's change on going to def2-QZVPP. It isn't extrapolated to a complete basis. Transition metals' outer s and p shells, and the d shells of Ga to Br and In to I, are correlated in these valence bases with no counterpoise correction, which overbinds their saddles and complexes (by up to 26 kJ/mol, or 39%, in a few tests in MP2).", "thermal_terms": "Ideal gases at 1 bar, of rigid rotors with unscaled harmonic vibrations, each in one conformer. The entropy of modes under about 100 cm⁻¹ is damped by Grimme's formula. All the methods share these terms.", "rates": "Transition-state theory from the free reactants over each saddle, with Eckart's tunnelling. That is in series with their meeting, as hard spheres 5 Å across, and with the products' parting, by detailed balance with such a meeting (or for a single product, with its falling apart at kT/h). They're forward rates, in the limit of high pressure, with any complex in a steady state. An error of 10 kJ/mol changes one eightfold at 300 °C. The shared entropies' error can be tenfold too, and isn't in the spread."}, "known_errors": ["Against measurements on small molecules, ωB97M-V missed three of our five marks. Its reaction enthalpies are off by 7 kJ/mol on average (8%) in 27 cases with no transition metal, which passed, and by 20 (24%) in 14 with one, which missed. Its 16 rates of abstraction are off threefold on average, which passed. Its 12 other rates are off twentyfold, and their changes between like cases by 106%, which missed. The worst are its only two of transition metals: Ti(NMe2)4 with NH3 is ten million times too slow, for no known reason, and Fe(CO)4 with H2, which changes spin, 20,000 times too fast. Its 20 activation energies are off by 7 kJ/mol (42%), which missed. In that order CCSD(T), which lacks that Ti case, is off by 6%, 16%, elevenfold, eightfold and 21%. Four more cases have no calculated rate. Nearly all the rates are of silanes and germanes, and none is of Mo, W, Ru, Rh or Ir, nor of an exchange between centres, a silylation, an addition to an oxo or a transfer of O.", "In 47 random cases with a rate, most of them small, a separate search from other random starts gave one over ten times higher in 1 (2%), by 300,000 times, and over ten times lower in 2.", "DFT refines only the potential's lowest saddle for a stage, unless that fails. "], "molecules": {"Hf(CH3O)4": {"spin": "singlet", "reacting_bonds": ["Hf–O 1.93 Å, order 0.98"], "charges_e": ["Hf +0.88"], "dipole_D": 0.02, "symmetry_number": 12}, "HI": {"spin": "singlet", "reacting_bonds": ["H–I 1.61 Å, order 0.99"], "dipole_D": 0.51, "symmetry_number": 1}, "Hf(CH3O)3I": {"spin": "singlet", "reacting_bonds": ["Hf–I 2.72 Å, order 0.94"], "charges_e": ["Hf +0.77"], "dipole_D": 3.94, "symmetry_number": 3}, "CH3OH": {"spin": "singlet", "reacting_bonds": ["H–O 0.96 Å, order 0.98"], "dipole_D": 1.78, "symmetry_number": 1}}, "reaction_enthalpy_at_298_K_kJ_mol": {"ωB97M-V": -25.1, "PW6B95-D3(BJ)": -27.5, "PBE0-D3(BJ)": -32.7, "r²SCAN-D4": -26.8, "CCSD(T)": -27.6, "range": "7.6 kJ/mol, 27% of their mean size", "signs": "agree"}, "of_which_zero_point_kJ_mol": 15.5, "reaction_entropy_at_298_K_J_mol_K": 12.6, "ωB97M-V_reaction_free_energy_at_1_bar_kJ_mol": {"100 °C": -30.5, "200 °C": -32.9, "300 °C": -35.2, "400 °C": -37.6}, "paths": [{"whole_spin": "singlet", "tries": 312, "path": "The lowest found. A lower one may exist.", "stages": [{"saddle_between": "the reactants' complex and the products' complex, by descents in DFT", "imaginary_mode_cm-1": "47i", "enthalpy_over_the_free_reactants_at_298_K_kJ_mol": {"ωB97M-V": -12.1, "PW6B95-D3(BJ)": -13.3, "PBE0-D3(BJ)": -19.3, "r²SCAN-D4": -21.0, "range": "8.9 kJ/mol, 54% of their mean size", "signs": "agree"}, "of_which_zero_point_kJ_mol": 4.6, "entropy_at_298_K_J_mol_K": -145.1, "parting": ["Hf–O 2.00 Å, order 0.79", "H–I 1.67 Å, order 0.84"], "forming": ["Hf–I 3.61 Å, order 0.13", "H–O 1.66 Å, order 0.09"], "charge_on_the_first_reactants_atoms_e": 0.01, "structure_Å": "Hf 0.00 0.00 0.00; C -1.72 2.63 0.98; H -0.94 3.37 1.21; H -2.29 2.44 1.91; H -2.41 3.07 0.24; O -1.17 1.45 0.49; C 1.66 0.31 -2.76; H 2.72 -0.02 -2.80; H 1.55 1.22 -3.37; H 1.03 -0.49 -3.20; O 1.28 0.56 -1.43; C 1.70 -0.99 2.64; H 2.40 -0.15 2.82; H 1.06 -1.11 3.53; H 2.30 -1.92 2.53; O 0.93 -0.76 1.50; C -1.98 -2.39 -1.10; H -3.02 -2.02 -0.98; H -1.86 -2.75 -2.13; H -1.84 -3.25 -0.42; O -1.06 -1.38 -0.82; I 2.34 2.61 0.87; H 2.05 1.71 -0.50"}], "lowest_complexes_found": [{"what": "the products' complex", "enthalpy_over_the_free_reactants_at_298_K_kJ_mol": {"ωB97M-V": -88.4, "PW6B95-D3(BJ)": -82.6, "PBE0-D3(BJ)": -89.1, "r²SCAN-D4": -88.4, "range": "6.5 kJ/mol, 7% of their mean size", "signs": "agree"}, "entropy_at_298_K_J_mol_K": -140.9, "parting": ["Hf–O 2.32 Å, order 0.31", "H–I 2.86 Å, order 0.03"], "forming": ["Hf–I 2.80 Å, order 0.78", "H–O 0.97 Å, order 0.93"], "charge_on_the_first_reactants_atoms_e": 0.09}]}], "rates": {"°C": [100, 200, 300, 400], "log10_rate_constant_cm3_per_molecule_and_s": {"ωB97M-V": [-12.3, -12.5, -12.6, -12.6], "PW6B95-D3(BJ)": [-12.1, -12.4, -12.5, -12.5], "PBE0-D3(BJ)": [-11.3, -11.7, -11.9, -12.1], "r²SCAN-D4": [-11.1, -11.5, -11.8, -11.9], "range": [1.2, 1.0, 0.8, 0.7]}, "ωB97M-V_log10_chance_per_collision": [-2.7, -2.9, -3.0, -3.1], "ωB97M-V_limited_at_300_°C_by": "a saddle", "ωB97M-V_tunnelling_factor_at_the_highest_saddle": [1.0, 1.0, 1.0, 1.0]}, "doubts": ["Some of these results are doubtful; see the notes after them."], "notes_on_the_results": {"doubts": ["Its highest saddle lies below the free reactants in electronic energy, where transition-state theory overstates the rate. No barrier was sought on the way into the complex before it."]}, "run_times": ["search over shapes, conformers and spins, with the learned potential OrbMol-v2, 4 runs (2 to 21 atoms): 7 to 63 s each on 4 vCPUs (AMD EPYC, Intel Xeon).", "ωB97X-D3(BJ) relaxations and vibrations, and single points in four functionals, in PySCF, 2 runs (17 to 21 atoms): 1,284 to 1,650 s each on 8 vCPUs (AMD EPYC).", "ωB97X-D3(BJ) relaxations and vibrations, and single points in four functionals, in PySCF, 2 runs (2 to 6 atoms): 11 to 31 s each on 4 vCPUs (AMD EPYC).", "search for a reaction's path, with the learned potential OrbMol-v2, 2 runs (23 atoms): 789 to 1,370 s each on 16 vCPUs (AMD EPYC).", "ωB97X-D3(BJ) saddle search and vibrations, and single points in four functionals, in PySCF (23 atoms): 4,604 s on 16 vCPUs (AMD EPYC).", "ωB97X-D3(BJ) relaxation of a complex, its vibrations, and single points in four functionals, in PySCF (23 atoms): 1,826 s on 16 vCPUs (AMD EPYC).", "CCSD(T) in a triple-zeta basis, and MP2 in that and a quadruple-zeta one, in PySCF, 2 runs (17 to 21 atoms): 5,756 to 6,277 s each on 32 vCPUs (AMD EPYC).", "CCSD(T) in a triple-zeta basis, and MP2 in that and a quadruple-zeta one, in PySCF, 2 runs (2 to 6 atoms): 5 to 21 s each on 4 vCPUs (AMD EPYC)."]}